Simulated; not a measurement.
{"series": "Selective deposition: MoCl₅ [molybdenum pentachloride] on a layer of each inhibitor on amorphous TiO₂ with 4.1 OH per nm²", "what_changes": "the inhibitor", "about": "These values are gathered from the members' own records, and the series may have further members that aren't given here. A pair of members is compared in the methods that have both. The methods disagree on it if two put it in opposite orders, each by more than any stated margin, and it's otherwise too close to tell if one is within that margin. Signs are counted likewise. A percentage is null where the mean size is within the margin. Agreement between methods doesn't show that they're right.", "quantities": [{"quantity": "the whole precursor's adsorption energy on the full layer, in eV", "methods_and_checks": ["Plane-wave PAW DFT on slabs in the DFT code. Learned potentials proposed the structures, r²SCAN+rVV10 converged them, and any other method is a single point on those. Energies have no zero-point terms. Each member has the fastest of its searched reactions, by transition-state theory at 250 °C and 10 Pa, so the sort can change along the series. A product can fall back until its by-product leaves, or until a further step uses it up, which is assumed to take a second. An H atom that splits off an arriving molecule on a metal is assumed not to return. The layer is one packing in a small periodic cell, on an ideal slab, and a missing molecule repeats in every cell. A real layer has a range of gaps, and boundaries and dirt, and can spread aside to make room. A co-reactant can also change it, as by hydrolysing a silane's remaining ligands. So these numbers don't say whether a real film grows. No barrier in a layer has been checked against a measurement. Forty cases on layers were searched again, from another seed and with twice the effort. In r²SCAN+rVV10, 76 bound states moved by 0.06 eV on average (5% of the binding), and three were lower by 0.2 to 0.9 eV. 126 reactions' tops moved by 0.15 eV (13% of their mean distance from the gas's level): 12 were lower by 0.2 to 1.3 eV, and 14 higher by 0.2 to 1.0. So the fastest rate at 250 °C moved over a hundredfold on 17 of 75 faces. Both searches share their potentials and their rules for sites, and can miss the same path. These are calculated steps on ideal slabs, and no forecast of whether or where a film grows, even where the methods agree. A rule that we built on such steps called 22 of 50 published cases of selective deposition rightly (44%), where always saying “no selectivity” gets 25."], "members": [{"member": "BuPO₃H₂ [butylphosphonic acid]", "r²SCAN+rVV10": -0.74, "rev-vdW-DF2": -0.69, "optB88-vdW": -0.96, "HSE06-D3(BJ)": -0.91}, {"member": "BuSH [butanethiol]", "r²SCAN+rVV10": -1.62, "rev-vdW-DF2": -1.45, "optB88-vdW": -1.68, "HSE06-D3(BJ)": -1.83}, {"member": "EtOH [ethanol]", "r²SCAN+rVV10": -1.54, "rev-vdW-DF2": -1.28, "optB88-vdW": -1.53, "HSE06-D3(BJ)": -1.6}, {"member": "Hacac [acetylacetone (enol)]", "r²SCAN+rVV10": -0.89, "rev-vdW-DF2": -0.74, "optB88-vdW": -1.1, "HSE06-D3(BJ)": -1.14}, {"member": "SiMe₂(NMe₂)₂ [bis(dimethylamino)dimethylsilane]", "note": "It's held by a transfer of charge, with no bond, and so this depends on its coverage.", "r²SCAN+rVV10": -0.91, "rev-vdW-DF2": -0.74, "HSE06-D3(BJ)": -0.88}, {"member": "aniline", "r²SCAN+rVV10": -1.61, "rev-vdW-DF2": -1.17, "optB88-vdW": -1.55, "HSE06-D3(BJ)": -1.7}, {"member": "hexyne [3-hexyne]", "r²SCAN+rVV10": -0.99, "rev-vdW-DF2": -0.66, "optB88-vdW": -1.0, "HSE06-D3(BJ)": -1.31}]}, {"quantity": "the energy of the fastest reaction's top on the full layer, from the reactants, in eV"}, {"quantity": "the whole precursor's adsorption energy on the layer with one molecule missing, in eV", "methods_and_checks": ["Plane-wave PAW DFT on slabs in the DFT code. Learned potentials proposed the structures, r²SCAN+rVV10 converged them, and any other method is a single point on those. Energies have no zero-point terms. Each member has the fastest of its searched reactions, by transition-state theory at 250 °C and 10 Pa, so the sort can change along the series. A product can fall back until its by-product leaves, or until a further step uses it up, which is assumed to take a second. An H atom that splits off an arriving molecule on a metal is assumed not to return. The layer is one packing in a small periodic cell, on an ideal slab, and a missing molecule repeats in every cell. A real layer has a range of gaps, and boundaries and dirt, and can spread aside to make room. A co-reactant can also change it, as by hydrolysing a silane's remaining ligands. So these numbers don't say whether a real film grows. No barrier in a layer has been checked against a measurement. Forty cases on layers were searched again, from another seed and with twice the effort. In r²SCAN+rVV10, 76 bound states moved by 0.06 eV on average (5% of the binding), and three were lower by 0.2 to 0.9 eV. 126 reactions' tops moved by 0.15 eV (13% of their mean distance from the gas's level): 12 were lower by 0.2 to 1.3 eV, and 14 higher by 0.2 to 1.0. So the fastest rate at 250 °C moved over a hundredfold on 17 of 75 faces. Both searches share their potentials and their rules for sites, and can miss the same path. These are calculated steps on ideal slabs, and no forecast of whether or where a film grows, even where the methods agree. A rule that we built on such steps called 22 of 50 published cases of selective deposition rightly (44%), where always saying “no selectivity” gets 25."], "members": [{"member": "BuPO₃H₂ [butylphosphonic acid]", "r²SCAN+rVV10": -1.22, "rev-vdW-DF2": -1.08, "optB88-vdW": -1.29, "HSE06-D3(BJ)": -1.31}, {"member": "BuSH [butanethiol]", "r²SCAN+rVV10": -1.82, "rev-vdW-DF2": -1.64, "optB88-vdW": -1.82, "HSE06-D3(BJ)": -1.97}, {"member": "EtOH [ethanol]", "r²SCAN+rVV10": -1.53, "rev-vdW-DF2": -1.3, "optB88-vdW": -1.52, "HSE06-D3(BJ)": -1.57}, {"member": "Hacac [acetylacetone (enol)]", "r²SCAN+rVV10": -1.2, "rev-vdW-DF2": -1.02, "optB88-vdW": -1.25, "HSE06-D3(BJ)": -1.37}, {"member": "SiMe₂(NMe₂)₂ [bis(dimethylamino)dimethylsilane]", "r²SCAN+rVV10": -1.54, "rev-vdW-DF2": -1.27, "optB88-vdW": -1.55, "HSE06-D3(BJ)": -1.65}, {"member": "aniline", "r²SCAN+rVV10": -1.81, "rev-vdW-DF2": -1.55, "optB88-vdW": -1.83, "HSE06-D3(BJ)": -2.02}, {"member": "hexyne [3-hexyne]", "r²SCAN+rVV10": -1.45, "rev-vdW-DF2": -1.16, "optB88-vdW": -1.36, "HSE06-D3(BJ)": -1.44}]}, {"quantity": "the energy of the fastest reaction's top on the layer with one molecule missing, from the reactants, in eV"}]}